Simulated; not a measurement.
{"material": "I222 Ag₂BaSnSe₄(010) on F-43m CdS(111)A", "family": "junctions of semiconductors and insulators", "design": {"substrate": "CdS F-43m", "film": "Ag2BaSnSe4", "fit": 1}, "method": "One abrupt interface between two stoichiometric slabs in vacuum, at 0 K, with the film strained to the substrate. Indices are on the axes of each space group's standard setting. Each crystal was relaxed beforehand in r²SCAN+rVV10 in VASP. The learned potential PET-MAD ranked its faces and endings, and with D3 chose the arrangement, and but for magnetic metals and some other magnets set the film's thinning and inner displacements and each slab's far face, which DFT holds as they are. r²SCAN+rVV10 in our DFT code (PAW, 480 eV, dipole correction) relaxed up to 6 Å on each side of the interface, and the same atoms of each slab alone, for up to three pairs of endings. The values are those of the pair with the highest work of separation less the cost of its two cuts, which is the potential's less what the bare slabs gain in DFT. Band edges are those of the unstrained bulk crystals in HSE06, plus any spin–orbit shift from r²SCAN in VASP, lined up by the atoms' potentials in each slab's middle, and followed to the interface along any field there.", "check_against_measurements": {"summary": "The valence offsets were compared with published measurements on 103 pairs, whatever face was measured, and the conduction offsets on 40, many of them derived from measured gaps. They were 0.91 and 0.93 eV off (root mean square). Half of the valence offsets were within 0.38 eV, but 19 missed by over 1 eV, and the worst by 3.9 eV. Sorted afterwards, those with a face that is said to be made neutral by a partly filled plane, or with a warning of a field, did no better than predicting no change, and those with a gap of over 6 eV were about 1.2 eV off. The work and the dipole are unchecked. About a fifth of the library was added after this comparison: most of its magnets, ordered alloys and semimetals, every crystal of over 24 atoms, and those with Pr, Nd or a noble gas.", "properties": {"valence offset": {"bar": "missed, with a mean error in a change of 0.92 eV, against a bar of 0.35 and 1.76 for predicting no change", "least_change_taken_as_resolved": "0.95 eV"}, "conduction offset": {"bar": "missed, with a mean error in a change of 0.70 eV, against a bar of 0.35 and 1.42 for predicting no change", "least_change_taken_as_resolved": "0.95 eV"}}}, "known_limit": "Our DFT code often warns that a k-mesh, which is shifted off Γ, lacks the crystal's symmetry. For 107 bulk crystals with that warning, the HSE06 gaps were within 0.1 eV of VASP's. Its effect on the slabs is untested.", "warnings": ["Nothing tests how far the two crystals would react in time, or whether this interface could be grown. Other faces, endings or oxygen contents can give very different values."], "caution": "Some of these results are doubtful; see the notes after them.", "substrate": {"formula": "CdS", "space_group": "F-43m", "lattice_lengths_A": [5.862, 5.862, 5.862], "face": "(111)A", "cells_in_the_ending": 4, "outer_planes_before_relaxing": "S, Cd₄ at 2.5 Å", "on_the_relaxed_bare_face": "each element's outermost atom lies at a depth of 0.0 Å for S and 1.5 Å for Cd", "hse06_gap_eV": 2.11, "r2scan_rvv10_gap_without_spin_orbit_coupling_eV": 1.5, "spin_orbit_coupling_included": true, "bare_ionisation_energy_eV": 6.64, "bare_electron_affinity_eV": 4.53}, "film": {"formula": "Ag2BaSnSe4", "space_group": "I222", "lattice_lengths_A": [7.139, 7.479, 8.349], "face": "(010)", "cells_in_the_ending": 1, "outer_planes_before_relaxing": "Se₂, Ag₂BaSn at 1.5 Å, Se₂ at 3.0 Å", "on_the_relaxed_bare_face": "each element's outermost atom lies at a depth of 0.0 Å for Se, 1.4 Å for Sn, 1.6 Å for Ag and 1.7 Å for Ba", "note": "The lattice lengths are the unstrained crystal's, and the bare levels the strained film's.", "hse06_gap_eV": 0.87, "r2scan_rvv10_gap_without_spin_orbit_coupling_eV": 0.39, "spin_orbit_coupling_included": true, "bare_ionisation_energy_eV": 5.06, "bare_electron_affinity_eV": 4.19}, "fit": "2 cells of Ag₂BaSnSe₄(010) on 8 of CdS(111)A, with [001] along [10-1], in 119.0 Å² and 208 atoms; the film is strained by +0.6% and −0.7% in the plane and +0.1% along its normal", "values": {"valence_offset_eV": 1.64, "conduction_offset_eV": 0.41, "work_of_separation_J_per_m2": 0.71, "shortest_distance_across_A": 2.54, "interface_dipole_eV": 0.07, "alignment": "staggered (type II), with the lower conduction edge in CdS and the higher valence edge in Ag₂BaSnSe₄"}, "standard_errors": {"valence_offset_eV": 0.2, "conduction_offset_eV": 0.2, "interface_dipole_eV": 0.2}, "definitions": {"valence_offset_eV": "The film's valence edge less the substrate's.", "conduction_offset_eV": "The film's conduction edge less the substrate's.", "work_of_separation_J_per_m2": "The energy to part the interface into two relaxed slabs, with the film still strained.", "shortest_distance_across_A": "The shortest distance between an atom of the substrate and one of the film.", "interface_dipole_eV": "How far joining raises the film's levels against the substrate's, from where a common vacuum level puts them.", "standard_errors": "Rough allowances for tied endings, a field in a slab, charge in r²SCAN's bands or a semimetal's gap on the k-mesh. They aren't statistical, and leave out the method's own error."}, "search": ["the learned potential PET-MAD, with D3's dispersion, relaxed 32 placings of 2 pairs of endings, and has a work of separation of 0.69 J/m² for this one", "CdS(111)A is made neutral by a partly filled outer plane, and ends, before relaxing and in 4 cells of its face, in S, Cd₄ at 2.5 Å", "Ag₂BaSnSe₄ ends, before relaxing and in one cell of its face, in Se₂, Ag₂BaSn at 1.5 Å, Se₂ at 3.0 Å", "Ag₂BaSnSe₄ is chiral, and the search may have laid it in either hand"], "other_endings": ["in the same DFT with CdS ending in Cd₃, S₄ at 0.8 Å, which ranks 0.31 J/m² behind: valence offset +0.76 eV, conduction offset −0.48 eV, dipole −0.08 eV and work of separation 0.30 J/m², with a bare ionisation energy of 5.90 eV for CdS and Se–Cd nearest across (its joined cell's furthest atom, of Cd, moved 0.78 Å)"], "bonding": "shortest distance across 2.54 Å (Ag–S, the film's atom first); contacts within 1.17 times their covalent radii and 0.7 Å of both atoms' shortest: Ag–S 2.5 per nm² at 2.54–2.56 Å, Se–Cd 4.2 per nm² at 2.72–2.96 Å, Ba–S 1.7 per nm² at 3.17–3.22 Å", "structure": {"cell_A": [[8.29, 0.0, 0.0], [0.0, 14.359, 0.0], [0.0, 0.0, 60.48]], "symbols": "S S S Cd Cd Cd Cd S S S S Cd Cd Cd Cd S S S S Cd Cd Cd Cd S S S S Cd Cd Cd Cd S S S S Cd Cd Cd Cd S S S S Cd Cd Cd Cd S S S S Cd Cd Cd Cd S S S S Cd Cd Cd Cd S S S S Cd Cd Cd Cd S S S S Cd Cd Cd Cd S S S S Cd Cd Cd Cd S S S S Cd Cd Cd Cd S S S S Cd Cd Cd Cd S S S S Cd Cd Cd Cd S Se Se Ag Ag Ba Sn Se Se Se Se Ag Ag Ba Sn Se Se Se Se Ag Ag Ba Sn Se Se Se Se Ag Ag Ba Sn Se Se Se Se Ag Ag Ba Sn Se Se Se Se Ag Ag Ba Sn Se Se Se Se Ag Ag Ba Sn Se Se Se Se Ag Ag Ba Sn Se Se Se Se Ag Ag Ba Sn Se Se Se Se Ag Ag Ba Sn Se Se Se Se Ag Ag Ba Sn Se Se Se Se Ag Ag Ba Sn Se Se", "substrate_atoms": 112, "positions_from_the_learned_potential_A": [[2.02, 6.01, 7.66], [4.14, 2.34, 7.66], [6.26, 6.01, 7.66], [8.28, 13.91, 8.65], [5.83, 3.82, 8.65], [4.14, 0.0, 8.61], [2.46, 3.81, 8.65], [8.29, 0.01, 11.14], [6.22, 3.58, 11.14], [4.14, 0.0, 11.18], [2.06, 3.58, 11.14], [2.09, 1.19, 11.98], [8.28, 4.8, 11.98], [6.2, 1.19, 11.98], [4.14, 4.79, 12.0], [2.07, 1.2, 14.53], [8.29, 4.79, 14.53], [6.22, 1.2, 14.53], [4.15, 4.79, 14.53], [4.15, 2.39, 15.37], [2.07, 5.98, 15.37], [0.0, 2.39, 15.37], [6.22, 5.98, 15.37], [4.15, 2.39, 17.91], [2.07, 5.98, 17.91], [0.0, 2.39, 17.91], [6.22, 5.98, 17.91], [6.22, 3.59, 18.76], [0.0, 0.0, 18.76], [2.07, 3.59, 18.76], [4.15, 0.0, 18.76], [6.22, 3.59, 21.29], [0.0, 0.0, 21.29], [2.07, 3.59, 21.29], [4.15, 0.0, 21.29], [0.0, 4.79, 22.14], [2.07, 1.2, 22.14], [4.15, 4.79, 22.14], [6.22, 1.2, 22.14], [0.0, 4.79, 24.68], [2.07, 1.2, 24.68], [4.15, 4.79, 24.68], [6.22, 1.2, 24.68], [2.07, 5.99, 25.4], [4.14, 2.4, 25.42], [6.22, 5.99, 25.48], [0.01, 2.41, 25.7], [2.07, 5.84, 27.89], [4.26, 2.36, 27.9], [6.24, 6.11, 27.99], [0.08, 2.43, 28.37], [0.06, 14.29, 28.74], [6.16, 3.73, 28.98], [4.11, 0.02, 28.67], [2.4, 3.63, 29.14], [4.38, 4.66, 30.62], [6.17, 13.19, 7.66], [8.29, 9.52, 7.66], [2.11, 13.19, 7.66], [4.14, 6.73, 8.65], [1.68, 11.0, 8.65], [8.29, 7.18, 8.61], [6.6, 10.99, 8.65], [4.14, 7.19, 11.14], [2.08, 10.76, 11.14], [8.29, 7.18, 11.18], [6.2, 10.76, 11.14], [6.23, 8.37, 11.98], [4.14, 11.98, 11.98], [2.05, 8.37, 11.98], [8.29, 11.97, 12.0], [6.22, 8.38, 14.53], [4.15, 11.97, 14.53], [2.07, 8.38, 14.53], [0.0, 11.97, 14.53], [0.0, 9.57, 15.37], [6.22, 13.16, 15.37], [4.15, 9.57, 15.37], [2.07, 13.16, 15.37], [0.0, 9.57, 17.91], [6.22, 13.16, 17.91], [4.15, 9.57, 17.91], [2.07, 13.16, 17.91], [2.07, 10.77, 18.76], [4.15, 7.18, 18.76], [6.22, 10.77, 18.76], [0.0, 7.18, 18.76], [2.07, 10.77, 21.29], [4.15, 7.18, 21.29], [6.22, 10.77, 21.29], [0.0, 7.18, 21.29], [4.15, 11.97, 22.14], [6.22, 8.38, 22.14], [0.0, 11.97, 22.14], [2.07, 8.38, 22.14], [4.15, 11.97, 24.68], [6.22, 8.38, 24.68], [0.0, 11.97, 24.68], [2.07, 8.38, 24.68], [6.21, 13.16, 25.55], [8.29, 9.57, 25.55], [2.08, 13.16, 25.39], [4.15, 9.57, 25.54], [6.2, 13.06, 28.15], [8.21, 9.53, 28.12], [2.11, 13.1, 27.89], [4.02, 9.51, 28.06], [4.04, 7.0, 28.92], [1.98, 10.76, 28.91], [0.13, 7.1, 28.77], [6.08, 10.61, 29.05], [5.85, 10.22, 31.48], [4.17, 11.65, 52.82], [7.37, 1.65, 52.82], [7.23, 14.0, 51.27], [4.33, 13.66, 51.28], [1.63, 10.23, 51.18], [5.78, 10.24, 51.46], [4.36, 1.5, 49.96], [7.2, 11.79, 49.96], [0.18, 0.97, 48.99], [3.09, 12.33, 48.99], [3.13, 10.23, 47.53], [0.14, 10.25, 47.54], [5.78, 13.83, 47.55], [1.64, 13.83, 47.55], [0.19, 12.37, 46.07], [3.09, 0.93, 46.07], [4.33, 11.73, 45.27], [7.24, 1.57, 45.27], [7.28, 13.82, 43.79], [4.29, 13.84, 43.79], [1.64, 10.24, 43.8], [5.78, 10.24, 43.81], [4.33, 1.6, 42.32], [7.23, 11.7, 42.32], [0.19, 0.96, 41.52], [3.09, 12.34, 41.53], [3.13, 10.23, 40.04], [0.14, 10.25, 40.05], [5.78, 13.83, 40.06], [1.64, 13.83, 40.06], [0.19, 12.37, 38.58], [3.09, 0.93, 38.58], [4.33, 11.73, 37.78], [7.24, 1.57, 37.78], [7.24, 13.89, 36.27], [4.24, 13.82, 36.25], [1.64, 10.21, 36.34], [5.8, 10.26, 36.33], [4.36, 1.59, 34.78], [7.36, 11.73, 34.94], [0.18, 0.96, 33.71], [3.08, 12.3, 34.07], [3.67, 3.23, 32.59], [0.19, 3.18, 32.49], [5.89, 13.19, 32.47], [1.87, 13.85, 32.49], [0.53, 12.37, 30.92], [3.55, 0.88, 31.2], [4.17, 4.47, 52.82], [7.37, 8.83, 52.82], [7.23, 6.82, 51.27], [4.33, 6.48, 51.28], [1.63, 3.05, 51.18], [5.78, 3.07, 51.46], [4.36, 8.68, 49.96], [7.2, 4.61, 49.96], [0.18, 8.14, 48.99], [3.09, 5.15, 48.99], [3.13, 3.05, 47.53], [0.14, 3.07, 47.54], [5.78, 6.65, 47.55], [1.64, 6.65, 47.55], [0.19, 5.19, 46.07], [3.09, 8.11, 46.07], [4.33, 4.55, 45.27], [7.24, 8.75, 45.27], [7.28, 6.64, 43.79], [4.29, 6.66, 43.79], [1.64, 3.06, 43.8], [5.78, 3.06, 43.81], [4.33, 8.78, 42.32], [7.23, 4.52, 42.32], [0.19, 8.14, 41.52], [3.09, 5.16, 41.53], [3.13, 3.05, 40.04], [0.14, 3.07, 40.05], [5.78, 6.65, 40.06], [1.64, 6.65, 40.06], [0.19, 5.19, 38.58], [3.09, 8.11, 38.58], [4.33, 4.55, 37.78], [7.24, 8.75, 37.78], [7.27, 6.65, 36.26], [4.24, 6.63, 36.29], [1.62, 3.04, 36.26], [5.78, 3.06, 36.3], [4.28, 8.81, 34.91], [7.19, 4.54, 34.79], [0.1, 8.2, 34.09], [2.95, 5.27, 34.15], [3.5, 10.25, 32.51], [8.21, 10.24, 32.47], [5.6, 6.95, 32.52], [1.49, 6.67, 32.63], [8.26, 5.31, 31.09], [2.67, 8.25, 31.03]], "relaxed_positions_A": [[2.02, 6.01, 7.66], [4.14, 2.34, 7.66], [6.26, 6.01, 7.66], [8.28, 13.91, 8.65], [5.83, 3.82, 8.65], [4.14, 0.0, 8.61], [2.46, 3.81, 8.65], [8.29, 0.01, 11.14], [6.22, 3.58, 11.14], [4.14, 0.0, 11.18], [2.06, 3.58, 11.14], [2.09, 1.19, 11.98], [8.28, 4.8, 11.98], [6.2, 1.19, 11.98], [4.14, 4.79, 12.0], [2.07, 1.2, 14.53], [8.29, 4.79, 14.53], [6.22, 1.2, 14.53], [4.15, 4.79, 14.53], [4.15, 2.39, 15.37], [2.07, 5.98, 15.37], [0.0, 2.39, 15.37], [6.22, 5.98, 15.37], [4.15, 2.39, 17.91], [2.07, 5.98, 17.91], [0.0, 2.39, 17.91], [6.22, 5.98, 17.91], [6.22, 3.59, 18.76], [0.0, 0.0, 18.76], [2.07, 3.59, 18.76], [4.15, 0.0, 18.76], [6.22, 3.59, 21.29], [0.0, 0.0, 21.29], [2.07, 3.59, 21.29], [4.15, 0.0, 21.29], [0.0, 4.79, 22.14], [2.07, 1.2, 22.14], [4.15, 4.79, 22.14], [6.22, 1.2, 22.14], [0.0, 4.79, 24.68], [2.07, 1.2, 24.68], [4.15, 4.79, 24.68], [6.22, 1.2, 24.68], [2.08, 5.98, 25.42], [4.14, 2.39, 25.43], [6.22, 5.99, 25.49], [0.01, 2.41, 25.71], [2.08, 5.85, 27.9], [4.24, 2.37, 27.9], [6.24, 6.11, 28.0], [0.08, 2.43, 28.38], [0.06, 14.28, 28.78], [6.15, 3.73, 28.99], [4.1, 0.01, 28.68], [2.39, 3.64, 29.17], [4.39, 4.65, 30.64], [6.17, 13.19, 7.66], [8.29, 9.52, 7.66], [2.11, 13.19, 7.66], [4.14, 6.73, 8.65], [1.68, 11.0, 8.65], [8.29, 7.18, 8.61], [6.6, 10.99, 8.65], [4.14, 7.19, 11.14], [2.08, 10.76, 11.14], [8.29, 7.18, 11.18], [6.2, 10.76, 11.14], [6.23, 8.37, 11.98], [4.14, 11.98, 11.98], [2.05, 8.37, 11.98], [8.29, 11.97, 12.0], [6.22, 8.38, 14.53], [4.15, 11.97, 14.53], [2.07, 8.38, 14.53], [0.0, 11.97, 14.53], [0.0, 9.57, 15.37], [6.22, 13.16, 15.37], [4.15, 9.57, 15.37], [2.07, 13.16, 15.37], [0.0, 9.57, 17.91], [6.22, 13.16, 17.91], [4.15, 9.57, 17.91], [2.07, 13.16, 17.91], [2.07, 10.77, 18.76], [4.15, 7.18, 18.76], [6.22, 10.77, 18.76], [0.0, 7.18, 18.76], [2.07, 10.77, 21.29], [4.15, 7.18, 21.29], [6.22, 10.77, 21.29], [0.0, 7.18, 21.29], [4.15, 11.97, 22.14], [6.22, 8.38, 22.14], [0.0, 11.97, 22.14], [2.07, 8.38, 22.14], [4.15, 11.97, 24.68], [6.22, 8.38, 24.68], [0.0, 11.97, 24.68], [2.07, 8.38, 24.68], [6.21, 13.16, 25.57], [8.29, 9.56, 25.57], [2.08, 13.16, 25.39], [4.15, 9.57, 25.55], [6.2, 13.07, 28.15], [8.22, 9.53, 28.13], [2.11, 13.1, 27.89], [4.02, 9.51, 28.06], [4.05, 7.0, 28.96], [1.99, 10.76, 28.92], [0.14, 7.1, 28.79], [6.08, 10.62, 29.05], [5.84, 10.21, 31.48], [4.18, 11.65, 52.82], [7.38, 1.65, 52.81], [7.24, 14.0, 51.27], [4.34, 13.66, 51.27], [1.64, 10.23, 51.17], [5.78, 10.24, 51.45], [4.36, 1.5, 49.96], [7.21, 11.79, 49.96], [0.18, 0.97, 48.99], [3.1, 12.33, 48.99], [3.14, 10.23, 47.53], [0.15, 10.25, 47.53], [5.79, 13.83, 47.54], [1.65, 13.83, 47.55], [0.19, 12.37, 46.06], [3.1, 0.93, 46.06], [4.34, 11.73, 45.26], [7.24, 1.57, 45.27], [7.29, 13.82, 43.78], [4.3, 13.84, 43.79], [1.64, 10.24, 43.8], [5.79, 10.24, 43.8], [4.34, 1.6, 42.32], [7.24, 11.7, 42.32], [0.19, 0.96, 41.52], [3.1, 12.34, 41.52], [3.14, 10.23, 40.04], [0.15, 10.25, 40.04], [5.79, 13.83, 40.05], [1.65, 13.83, 40.06], [0.19, 12.37, 38.57], [3.1, 0.93, 38.57], [4.34, 11.73, 37.77], [7.24, 1.57, 37.78], [7.24, 13.89, 36.28], [4.26, 13.82, 36.25], [1.65, 10.21, 36.36], [5.81, 10.26, 36.34], [4.38, 1.59, 34.78], [7.36, 11.74, 34.94], [0.17, 0.97, 33.68], [3.07, 12.29, 34.07], [3.66, 3.22, 32.61], [0.2, 3.2, 32.51], [5.89, 13.21, 32.5], [1.86, 13.85, 32.5], [0.52, 12.36, 30.93], [3.54, 0.88, 31.2], [4.18, 4.47, 52.82], [7.38, 8.83, 52.81], [7.24, 6.82, 51.27], [4.34, 6.48, 51.27], [1.64, 3.05, 51.17], [5.78, 3.07, 51.45], [4.36, 8.68, 49.96], [7.21, 4.61, 49.96], [0.18, 8.14, 48.99], [3.1, 5.15, 48.99], [3.14, 3.05, 47.53], [0.15, 3.07, 47.53], [5.79, 6.65, 47.54], [1.65, 6.65, 47.55], [0.19, 5.19, 46.06], [3.1, 8.11, 46.06], [4.34, 4.55, 45.26], [7.24, 8.75, 45.27], [7.29, 6.64, 43.78], [4.3, 6.66, 43.79], [1.64, 3.06, 43.8], [5.79, 3.06, 43.8], [4.34, 8.78, 42.32], [7.24, 4.52, 42.32], [0.19, 8.14, 41.52], [3.1, 5.16, 41.52], [3.14, 3.05, 40.04], [0.15, 3.07, 40.04], [5.79, 6.65, 40.05], [1.65, 6.65, 40.06], [0.19, 5.19, 38.57], [3.1, 8.11, 38.57], [4.34, 4.55, 37.77], [7.24, 8.75, 37.78], [7.26, 6.65, 36.27], [4.25, 6.64, 36.3], [1.62, 3.04, 36.27], [5.78, 3.06, 36.3], [4.3, 8.81, 34.91], [7.19, 4.54, 34.79], [0.11, 8.2, 34.08], [2.96, 5.28, 34.15], [3.51, 10.24, 32.52], [8.18, 10.26, 32.51], [5.61, 6.94, 32.55], [1.5, 6.68, 32.65], [8.28, 5.33, 31.09], [2.68, 8.25, 31.03]], "largest_force_eV_per_A": 0.033}, "notes_on_the_results": {"warnings": ["CdS's bare levels, and so the dipole, are those of its partly filled plane, and may be far from a real surface's. So may the line-up, where the crystals hardly bond.", "In r²SCAN's narrower gaps the two crystals' bands overlap, so charge that passes between them may make the offsets too small.", "The joined cell has rearranged, moving an atom of S in CdS by 2.7 Å, and another search could end elsewhere.", "Alone, the slab of CdS has rearranged, moving an atom of S by 2.5 Å, much as in the joined cell. Its bare levels are that slab's, and the work is measured against it."]}, "run_times": ["structure search with the learned potential PET-MAD and D3 (208 atoms): 337 s on 16 vCPUs (Intel Xeon).", "r²SCAN+rVV10 potentials and edges of a bulk crystal in our DFT code, 2 runs (2 to 8 atoms): 8 to 13 s each on 16 vCPUs (AMD EPYC, Intel Xeon).", "HSE06 band edges of a bulk crystal in our DFT code, 2 runs (2 to 8 atoms): 7 to 16 s each on 16 vCPUs (AMD EPYC, Intel Xeon).", "r²SCAN+rVV10 relaxation of a slab in our DFT code, 5 runs (96 to 208 atoms): 102 to 1,016 s each on 16 vCPUs (AMD EPYC).", "r²SCAN+rVV10 single point of a slab in our DFT code, 2 runs (208 atoms): 365 to 395 s each on 60 vCPUs (AMD EPYC).", "r²SCAN+rVV10 single point of a slab in our DFT code, 3 runs (96 to 112 atoms): 145 to 171 s each on 16 vCPUs (AMD EPYC, Intel Xeon)."]}